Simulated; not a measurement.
{"series": "Adsorption of compounds of Ru on bare anatase TiO₂(101)", "what_changes": "the ligands", "about": "These values are gathered from the members' own records, and the series may have further members that aren't given here. A pair of members is compared in the methods that have both. The methods disagree on it if two put it in opposite orders, each by more than any stated margin, and it's otherwise too close to tell if one is within that margin. Signs are counted likewise. A percentage is null where the mean size is within the margin. Agreement between methods doesn't show that they're right.", "quantities": [{"quantity": "adsorption energy, in eV", "methods_and_checks": ["Plane-wave PAW DFT, with one adsorbate in a periodic slab's cell. A learned potential proposed the poses, r²SCAN+rVV10 relaxed the best, and the other functionals took its lowest structure, which they relaxed again on metals and left as it was elsewhere, so another form may be lower in them. Each value is for the lowest structure found in which the adsorbate stays whole, counted from the clean slab and the free adsorbate, and is negative for binding. A member that reacted in every start, or in effect in its lowest structure, is missing. Reactions weren't searched for and no barrier was calculated, so a member with no remark on a lower product may be only metastable too. Members can also differ in their cell, as each one's coverage shows, and unlike surfaces in their slab's thickness and in how fully they're ended."], "members": [{"member": "RuO4", "note": "0.9 per nm²; O bonded to the surface's Ti at 2.45 Å; its class is unchecked against measurements", "r²SCAN+rVV10": -0.84, "rev-vdW-DF2": -0.62, "RPBE-D3": -0.71, "HSE06-D3": -0.81, "ωB97M-V": -0.73}, {"member": "RuCp2", "note": "0.9 per nm²; C partly bonded to the surface's Ti at 2.86 Å; its class is unchecked against measurements", "r²SCAN+rVV10": -0.67, "rev-vdW-DF2": -0.53, "RPBE-D3": -0.63, "HSE06-D3": -0.79, "ωB97M-V": -0.7}, {"member": "Ru(EtCp)2", "note": "0.5 per nm²; H partly bonded to the surface's Ti at 2.40 Å; its class is unchecked against measurements; its own record has a doubt", "r²SCAN+rVV10": -0.99, "rev-vdW-DF2": -0.76, "RPBE-D3": -1.03, "HSE06-D3": -1.22}], "agreement": {"margin": 0.05, "all methods": {"on_each_member's_sign": {"agree": 3, "disagree": 0}, "on_each_pair's_order": {"agree": 2, "disagree": 0, "too_close_to_tell": 1}}, "rev-vdW-DF2 against r²SCAN+rVV10": {"on_each_member's_sign": {"agree": 3, "disagree": 0}, "on_each_pair's_order": {"agree": 3, "disagree": 0}, "mean_difference": 0.197, "mean_absolute_difference_as_percent_of_the_mean_size": 23.6, "mean_absolute_difference_in_changes_between_members_as_percent_of_their_mean_size": 28.1}, "RPBE-D3 against r²SCAN+rVV10": {"on_each_member's_sign": {"agree": 3, "disagree": 0}, "on_each_pair's_order": {"agree": 3, "disagree": 0}, "mean_difference": 0.0433, "mean_absolute_difference_as_percent_of_the_mean_size": 8.4, "mean_absolute_difference_in_changes_between_members_as_percent_of_their_mean_size": 53.1}, "HSE06-D3 against r²SCAN+rVV10": {"on_each_member's_sign": {"agree": 3, "disagree": 0}, "on_each_pair's_order": {"agree": 2, "disagree": 0, "too_close_to_tell": 1}, "mean_difference": -0.107, "mean_absolute_difference_as_percent_of_the_mean_size": 15.2, "mean_absolute_difference_in_changes_between_members_as_percent_of_their_mean_size": 81.2}, "ωB97M-V against r²SCAN+rVV10": {"on_each_member's_sign": {"agree": 2, "disagree": 0}, "on_each_pair's_order": {"agree": 0, "disagree": 0, "too_close_to_tell": 1}, "mean_difference": 0.04, "mean_absolute_difference_as_percent_of_the_mean_size": 9.3, "mean_absolute_difference_in_changes_between_members_as_percent_of_their_mean_size": 82.4}}}]}